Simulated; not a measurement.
{"formula": "BaCu3In3", "space_group": "Pmmn", "property": "plasma frequency and Fermi velocity", "method": {"name": "r²SCAN", "program": "The DFT code and BoltzTraP2 26.3.1", "known_error": "In our tests on 28 metals, its plasma frequencies missed the measured ones by 13% in the median and were mostly too high, most of all in the magnets Fe and FeSn, at 1.7 and 2.6 times the measured."}, "notes": ["BoltzTraP2 interpolated the bands from 320 irreducible k-points. The sums over the Fermi surface are at 300 K, without spin–orbit coupling. The plasma frequency is Drude's, unscreened. All electrons are taken to have one mean free path λ, which isn't calculated. Correlations that make electrons heavier are left out."], "values": {"plasma_frequency_eV": 4.01, "rms_fermi_velocity_1e5_m_per_s": 6.06, "resistivity_times_mean_free_path_1e-16_ohm_m2": 20.0, "lowest_plasma_frequency_eV": 3.03, "highest_plasma_frequency_eV": 4.94, "resistivity_times_mean_free_path_along_best_axis_1e-16_ohm_m2": 12.9, "resistivity_times_mean_free_path_along_worst_axis_1e-16_ohm_m2": 36.9}, "structure": {"origin_choice": 2, "cell": {"a": 4.418, "b": 7.678, "c": 8.78}, "sites": [["Ba", "2a", 0.25, 0.25, 0.2297], ["Cu", "2b", 0.25, 0.75, 0.4494], ["Cu", "4e", 0.25, 0.0271, 0.9277], ["In", "2b", 0.25, 0.75, 0.1302], ["In", "4e", 0.25, 0.0572, 0.6194]], "relaxed_in": "r²SCAN", "starting_structure": "a guess, made by putting other elements into a structure that a learned potential had relaxed, and scaling its cell"}, "ground_state": {"method": "r²SCAN", "program": "dft", "energy_above_hull_meV_per_atom": 114, "magnetic_order": "none"}, "notes_on_the_results": {"notes": ["The plasma frequency is 4.94 eV along a, 3.82 along b and 3.03 along c, with a root mean square of 4.01. On their own k-mesh, these sums have 0.36 states per eV and atom at the Fermi level.", "The resistivity times λ is 12.9 × 10⁻¹⁶ Ω m² along a, 21.9 along b and 36.9 along c, with a harmonic mean of 20.0."]}, "run_times": {"this_property": ["r²SCAN single point with band energies, 5 runs (14 atoms, 168 k-points): from 10 s (bands at 60 k-points) to 46 s (bands at 320 k-points) on 16 vCPUs, summing to 2.0 min.", "BoltzTraP2, band interpolation and Boltzmann transport, 3 runs (14 atoms, 9 bands): from 4 s (60 irreducible k-points) to 6 s (320 irreducible k-points) on 4 vCPUs (AMD EPYC), summing to 15 s.", "Together these used 33 vCPU-minutes."]}}